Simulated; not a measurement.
{"material": "Fm-3m LaTe(100) on Pna2₁ MgSiN₂(010)", "family": "metals on semiconductors and insulators", "design": {"substrate": "MgSiN2", "film": "LaTe", "fit": 1}, "method": "One abrupt interface between two stoichiometric slabs in vacuum, at 0 K, with the film strained to the substrate. Indices are on the axes of each space group's standard setting. Each crystal was relaxed beforehand in r²SCAN+rVV10 in VASP. The learned potential PET-MAD ranked its faces and endings, and with D3 chose the arrangement, and but for magnetic metals and some other magnets set the film's thinning and inner displacements and each slab's far face, which DFT holds as they are. r²SCAN+rVV10 in our DFT code (PAW, 480 eV, dipole correction) relaxed up to 6 Å on each side of the interface, and the same atoms of each slab alone, for up to three pairs of endings. The values are those of the pair with the highest work of separation less the cost of its two cuts, which is the potential's less what the bare slabs gain in DFT. Band edges are those of the unstrained bulk crystals in HSE06, plus any spin–orbit shift from r²SCAN in VASP, lined up by the atoms' potentials in each slab's middle, and followed to the interface along any field there.", "check_against_measurements": {"summary": "The barriers were compared with published measurements on 249 pairs, whatever face was measured and with a pair's two barriers related by its measured gap, and were 0.45 eV off for electrons and 0.53 for holes (root mean square), with the largest misses on wide gaps. Their differences between two substrates under one metal beat predicting none, though for electrons only narrowly without the gaps of over 5 eV, but those between two metals on one substrate didn't: they were 0.44 eV off against 0.38, though 70% of those measured at 0.2 eV or more had the right sign. The works were compared with those of 62 pairs, mostly from liquid drops on ceramics or glass and then raised by 28% (the median by which the solid metals' calculated surface energies exceed their liquids' measured surface tensions), and were 0.76 J/m² too high on average, most of all on nitrides, SiC and diamond, and their differences were worse than predicting none (1.04 against 0.54 J/m²). The dipole is unchecked. Where two metals' barriers were calculated to differ by 0.65 eV or more, the measured difference was typically a third of that, so a ranking of metals is the calculation's, and may not hold in real contacts. The 25 electron barriers that were calculated at 0.6 eV or less, with 1.5 eV or more for holes, were 0.5 eV too low on average. About a fifth of the library was added after this comparison: most of its magnets, ordered alloys and semimetals, every crystal of over 24 atoms, and those with Pr, Nd or a noble gas. Eleven electron barriers with those metals, seven of them Cr's, were then 0.77 eV off, or 0.43 without Cr on BN, which was 2.2 eV too low. Three more were stopped unfinished.", "properties": {"electron barrier": {"bar": "missed, with an error in a change of substrate of 0.63 eV, against a bar of 0.40 and 1.31 for predicting no change", "least_change_taken_as_resolved": "0.65 eV"}, "hole barrier": {"bar": "missed, with an error in a change of substrate of 0.80 eV, against a bar of 0.40 and 1.71 for predicting no change", "least_change_taken_as_resolved": "0.8 eV"}}, "failed": {"a barrier's change between two metals on one substrate": "an error of 0.44 eV, against a bar of 0.40 and 0.38 for predicting no change", "work of separation": "an error in a change of 1.04 J/m², against a bar of 0.45 and 0.54 for predicting no change"}}, "known_limit": "Against measurements of liquid metals on crystals with a gap, this method's works of separation did worse than predicting no change. They are those of ideal, clean faces, and can be many times the measured ones, above all on diamond, SiC and nitrides.", "warnings": ["Nothing tests how far the two crystals would react in time, or whether this interface could be grown. Other faces, endings or oxygen contents can give very different values."], "caution": "Some of these results are doubtful; see the notes after them.", "substrate": {"formula": "MgSiN2", "space_group": "Pna2_1", "lattice_lengths_A": [5.261, 6.445, 4.974], "face": "(010)", "cells_in_the_ending": 1, "outer_planes_before_relaxing": "MgSiN, N at 0.4 Å, MgSiN at 1.7 Å, N at 2.0 Å", "on_the_relaxed_bare_face": "each element's outermost atom lies at a depth of 0.0 Å for N, 0.2 Å for Mg and 0.5 Å for Si", "hse06_gap_eV": 5.59, "r2scan_rvv10_gap_without_spin_orbit_coupling_eV": 4.77, "spin_orbit_coupling_included": false, "bare_ionisation_energy_eV": 6.52, "bare_electron_affinity_eV": 0.94}, "film": {"formula": "LaTe", "space_group": "Fm-3m", "lattice_lengths_A": [6.466, 6.466, 6.466], "face": "(100)", "cells_in_the_ending": 1, "outer_planes_before_relaxing": "LaTe, LaTe at 3.2 Å", "on_the_relaxed_bare_face": "each element's outermost atom lies at a depth of 0.0 Å for Te and 0.4 Å for La", "note": "The lattice lengths are the unstrained crystal's, and the bare levels the strained film's.", "bare_work_function_eV": 2.82}, "fit": "5 cells of LaTe(100) on 4 of MgSiN₂(010), with [031] along [001], in 104.7 Å² and 232 atoms; the film is strained by +2.9% and −2.7% in the plane and +0.2% along its normal", "values": {"electron_barrier_eV": 2.18, "hole_barrier_eV": 3.4, "work_of_separation_J_per_m2": 1.04, "shortest_distance_across_A": 2.36, "interface_dipole_eV": -0.3}, "standard_errors": {"work_of_separation_J_per_m2": 0.09, "electron_barrier_eV": 0.22, "hole_barrier_eV": 0.22, "interface_dipole_eV": 0.21, "shortest_distance_across_A": 0.05}, "definitions": {"electron_barrier_eV": "The substrate's conduction edge less the Fermi level.", "hole_barrier_eV": "The Fermi level less the substrate's valence edge.", "work_of_separation_J_per_m2": "The energy to part the interface into two relaxed slabs, with the film still strained.", "shortest_distance_across_A": "The shortest distance between an atom of the substrate and one of the film.", "interface_dipole_eV": "How far joining raises the film's levels against the substrate's, from where a common vacuum level puts them.", "standard_errors": "Rough allowances for tied endings, a field in a slab, charge in r²SCAN's bands or a semimetal's gap on the k-mesh. They aren't statistical, and leave out the method's own error."}, "search": ["the learned potential PET-MAD, with D3's dispersion, relaxed 32 placings of 2 pairs of endings, and has a work of separation of 1.08 J/m² for this one", "MgSiN₂ ends, before relaxing and in one cell of its face, in MgSiN, N at 0.4 Å, MgSiN at 1.7 Å, N at 2.0 Å", "LaTe ends, before relaxing and in one cell of its face, in LaTe, LaTe at 3.2 Å"], "other_endings": ["in the same DFT with MgSiN₂ ending in another arrangement of the same planes, which ranks 0.00 J/m² behind: electron barrier 2.63 eV, hole barrier 2.96 eV, dipole −0.72 eV and work of separation 1.21 J/m², with a bare ionisation energy of 6.50 eV for MgSiN₂ and La–N nearest across (its joined cell's furthest atom, of La, moved 1.51 Å; less sure, for a rearranged joined cell)", "another pair of endings ties with the first, in this ranking or in the potential's alone, so its values could have come first"], "bonding": "shortest distance across 2.36 Å (La–N, the film's atom first); contacts within 1.17 times their covalent radii and 0.7 Å of both atoms' shortest: La–N 6.7 per nm² at 2.36–2.98 Å, Te–Si 1.0 per nm² at 2.77 Å, La–Si 3.8 per nm² at 2.89–3.12 Å, Te–Mg 2.9 per nm² at 3.00–3.23 Å, La–Mg 1.9 per nm² at 3.25–3.27 Å", "structure": {"cell_A": [[9.948, 0.0, 0.0], [0.0, 10.522, 0.0], [0.0, 0.0, 44.8]], "symbols": "N Si Mg N N Mg Si N N Si Mg N N Mg Si N N Si Mg N N Mg Si N N Si Mg N N Mg Si N N Si Mg N N Mg Si N N Si Mg N N Mg Si N N Si Mg N N Mg Si N N Si Mg N N Mg Si N N Si Mg N N Mg Si N N Si Mg N N Mg Si N N Si Mg N N Mg Si N N Si Mg N N Mg Si N N Si Mg N N Mg Si N N Si Mg N N Mg Si N N Si Mg N N Mg Si N N Si Mg N N Mg Si N N Si Mg N N Mg Si N N Si Mg N N Mg Si N N Si Mg N N Mg Si N N Si Mg N N Mg Si N N Si Mg N N Mg Si N N Si Mg N N Mg Si N N Si Mg N N Mg Si N N Si Mg N N Mg Si N La Te La Te La Te La Te La Te La Te La Te La Te La Te La Te La Te La Te La Te La Te La Te La Te La Te La Te La Te La Te", "substrate_atoms": 192, "positions_from_the_learned_potential_A": [[2.89, 2.1, 7.13], [2.35, 0.65, 7.63], [4.92, 2.17, 7.29], [0.72, 0.27, 7.53], [3.2, 4.99, 8.76], [2.48, 3.12, 8.87], [4.93, 4.89, 8.93], [0.38, 3.2, 9.11], [0.38, 0.57, 10.35], [4.91, 2.27, 10.53], [2.49, 0.45, 10.59], [3.18, 2.39, 10.72], [0.7, 2.89, 11.96], [4.97, 4.82, 12.13], [2.42, 3.0, 12.15], [2.87, 4.69, 12.34], [2.87, 2.06, 13.56], [2.42, 0.37, 13.76], [4.97, 2.19, 13.77], [0.69, 0.26, 13.95], [3.18, 5.0, 15.18], [2.48, 3.07, 15.36], [4.91, 4.89, 15.37], [0.38, 3.2, 15.57], [0.38, 0.57, 16.79], [4.91, 2.26, 16.98], [2.48, 0.44, 17.0], [3.18, 2.37, 17.17], [0.69, 2.89, 18.4], [4.97, 4.82, 18.58], [2.42, 3.0, 18.6], [2.87, 4.69, 18.79], [2.87, 2.06, 20.01], [2.44, 0.37, 20.19], [4.98, 2.2, 20.2], [0.71, 0.21, 20.4], [3.17, 5.06, 21.65], [2.45, 3.13, 21.67], [4.9, 4.96, 21.84], [0.34, 3.17, 21.99], [0.39, 0.5, 23.2], [4.92, 2.3, 23.36], [2.49, 0.45, 23.36], [3.17, 2.38, 23.49], [0.73, 2.75, 24.76], [4.8, 4.78, 25.01], [2.25, 3.37, 24.49], [2.69, 4.83, 25.1], [2.89, 7.36, 7.13], [2.35, 5.91, 7.63], [4.92, 7.43, 7.29], [0.72, 5.53, 7.53], [3.2, 10.25, 8.76], [2.48, 8.38, 8.87], [4.93, 10.15, 8.93], [0.38, 8.46, 9.11], [0.38, 5.84, 10.35], [4.91, 7.53, 10.53], [2.49, 5.71, 10.59], [3.18, 7.65, 10.72], [0.7, 8.15, 11.96], [4.97, 10.08, 12.13], [2.42, 8.26, 12.15], [2.87, 9.95, 12.34], [2.87, 7.32, 13.56], [2.42, 5.63, 13.76], [4.97, 7.45, 13.77], [0.69, 5.52, 13.95], [3.18, 10.26, 15.18], [2.48, 8.33, 15.36], [4.91, 10.15, 15.37], [0.38, 8.46, 15.57], [0.38, 5.83, 16.79], [4.91, 7.52, 16.98], [2.48, 5.7, 17.0], [3.18, 7.63, 17.17], [0.69, 8.15, 18.4], [4.97, 10.08, 18.58], [2.42, 8.26, 18.6], [2.87, 9.95, 18.79], [2.87, 7.32, 20.01], [2.42, 5.64, 20.19], [4.99, 7.48, 20.22], [0.69, 5.5, 20.43], [3.22, 10.26, 21.6], [2.47, 8.37, 21.76], [4.95, 10.16, 21.79], [0.35, 8.39, 22.07], [0.3, 5.74, 23.3], [4.96, 7.62, 23.46], [2.42, 5.9, 23.39], [3.24, 7.78, 23.57], [0.85, 7.98, 24.9], [5.01, 10.37, 24.97], [2.59, 8.39, 25.06], [2.9, 10.16, 25.23], [7.87, 2.1, 7.13], [7.32, 0.65, 7.63], [9.89, 2.17, 7.29], [5.7, 0.27, 7.53], [8.18, 4.99, 8.76], [7.45, 3.12, 8.87], [9.91, 4.89, 8.93], [5.35, 3.2, 9.11], [5.36, 0.57, 10.35], [9.88, 2.27, 10.53], [7.47, 0.45, 10.59], [8.15, 2.39, 10.72], [5.67, 2.89, 11.96], [9.95, 4.82, 12.13], [7.4, 3.0, 12.15], [7.84, 4.69, 12.34], [7.84, 2.06, 13.56], [7.4, 0.37, 13.76], [9.95, 2.19, 13.77], [5.67, 0.26, 13.95], [8.15, 5.0, 15.18], [7.46, 3.07, 15.36], [9.88, 4.89, 15.37], [5.36, 3.2, 15.57], [5.36, 0.57, 16.79], [9.88, 2.26, 16.98], [7.46, 0.44, 17.0], [8.15, 2.37, 17.17], [5.67, 2.89, 18.4], [9.95, 4.82, 18.58], [7.4, 3.0, 18.6], [7.84, 4.69, 18.79], [7.84, 2.06, 20.01], [7.4, 0.36, 20.19], [9.93, 2.15, 20.19], [5.68, 0.27, 20.37], [8.12, 5.03, 21.65], [7.45, 3.09, 21.78], [9.84, 4.87, 21.82], [5.36, 3.27, 21.99], [5.4, 0.64, 23.16], [9.85, 2.16, 23.36], [7.52, 0.43, 23.44], [8.15, 2.38, 23.62], [5.52, 2.84, 24.85], [9.56, 4.44, 24.88], [7.26, 2.86, 25.08], [7.57, 4.6, 25.3], [7.87, 7.36, 7.13], [7.32, 5.91, 7.63], [9.89, 7.43, 7.29], [5.7, 5.53, 7.53], [8.18, 10.25, 8.76], [7.45, 8.38, 8.87], [9.91, 10.15, 8.93], [5.35, 8.46, 9.11], [5.36, 5.84, 10.35], [9.88, 7.53, 10.53], [7.47, 5.71, 10.59], [8.15, 7.65, 10.72], [5.67, 8.15, 11.96], [9.95, 10.08, 12.13], [7.4, 8.26, 12.15], [7.84, 9.95, 12.34], [7.84, 7.32, 13.56], [7.4, 5.63, 13.76], [9.95, 7.45, 13.77], [5.67, 5.52, 13.95], [8.15, 10.26, 15.18], [7.46, 8.33, 15.36], [9.88, 10.15, 15.37], [5.36, 8.46, 15.57], [5.36, 5.83, 16.79], [9.88, 7.52, 16.98], [7.46, 5.7, 17.0], [8.15, 7.63, 17.17], [5.67, 8.15, 18.4], [9.95, 10.08, 18.58], [7.4, 8.26, 18.6], [7.84, 9.95, 18.79], [7.84, 7.32, 20.01], [7.38, 5.64, 20.2], [9.94, 7.43, 20.2], [5.66, 5.55, 20.41], [8.16, 10.24, 21.61], [7.52, 8.29, 21.82], [9.87, 10.09, 21.8], [5.44, 8.5, 22.04], [5.32, 5.91, 23.29], [9.89, 7.44, 23.5], [7.37, 5.69, 23.54], [8.17, 7.6, 23.78], [5.68, 8.35, 24.94], [0.16, 9.88, 24.91], [7.4, 8.47, 25.04], [8.05, 10.02, 25.29], [1.75, 9.54, 37.25], [2.74, 2.18, 37.67], [2.74, 2.18, 34.33], [1.74, 9.54, 34.18], [1.71, 9.56, 31.12], [2.75, 2.16, 30.98], [2.57, 1.5, 26.73], [1.33, 9.49, 28.02], [3.74, 5.34, 37.25], [4.73, 8.49, 37.67], [4.73, 8.49, 34.33], [3.73, 5.33, 34.18], [3.75, 5.31, 31.08], [4.71, 8.46, 30.89], [4.53, 8.34, 27.41], [4.07, 5.21, 27.9], [7.72, 7.44, 37.25], [8.71, 0.07, 37.67], [8.7, 0.07, 34.33], [7.71, 7.44, 34.18], [7.72, 7.46, 31.05], [8.66, 0.11, 30.91], [8.38, 0.52, 27.4], [7.87, 7.5, 27.57], [9.71, 3.23, 37.25], [0.75, 6.39, 37.67], [0.75, 6.39, 34.33], [9.7, 3.23, 34.18], [9.74, 3.24, 31.09], [0.77, 6.4, 30.9], [1.28, 6.44, 26.88], [0.16, 3.33, 27.93], [5.73, 1.13, 37.25], [6.72, 4.28, 37.67], [6.71, 4.28, 34.33], [5.72, 1.13, 34.18], [5.69, 1.09, 31.1], [6.76, 4.28, 30.99], [7.11, 4.28, 27.57], [5.38, 0.94, 27.9]], "relaxed_positions_A": [[2.89, 2.1, 7.13], [2.35, 0.65, 7.63], [4.92, 2.17, 7.29], [0.72, 0.27, 7.53], [3.2, 4.99, 8.76], [2.48, 3.12, 8.87], [4.93, 4.89, 8.93], [0.38, 3.2, 9.11], [0.38, 0.57, 10.35], [4.91, 2.27, 10.53], [2.49, 0.45, 10.59], [3.18, 2.39, 10.72], [0.7, 2.89, 11.96], [4.97, 4.82, 12.13], [2.42, 3.0, 12.15], [2.87, 4.69, 12.34], [2.87, 2.06, 13.56], [2.42, 0.37, 13.76], [4.97, 2.19, 13.77], [0.69, 0.26, 13.95], [3.18, 5.0, 15.18], [2.48, 3.07, 15.36], [4.91, 4.89, 15.37], [0.38, 3.2, 15.57], [0.38, 0.57, 16.79], [4.91, 2.26, 16.98], [2.48, 0.44, 17.0], [3.18, 2.37, 17.17], [0.69, 2.89, 18.4], [4.97, 4.82, 18.58], [2.42, 3.0, 18.6], [2.87, 4.69, 18.79], [2.87, 2.06, 20.01], [2.44, 0.36, 20.2], [4.98, 2.2, 20.22], [0.71, 0.22, 20.4], [3.17, 5.06, 21.65], [2.46, 3.13, 21.7], [4.91, 4.95, 21.85], [0.35, 3.17, 21.99], [0.4, 0.51, 23.21], [4.93, 2.29, 23.37], [2.5, 0.45, 23.38], [3.18, 2.37, 23.5], [0.74, 2.79, 24.77], [4.85, 4.78, 25.06], [2.25, 3.39, 24.48], [2.74, 4.81, 25.11], [2.89, 7.36, 7.13], [2.35, 5.91, 7.63], [4.92, 7.43, 7.29], [0.72, 5.53, 7.53], [3.2, 10.25, 8.76], [2.48, 8.38, 8.87], [4.93, 10.15, 8.93], [0.38, 8.46, 9.11], [0.38, 5.84, 10.35], [4.91, 7.53, 10.53], [2.49, 5.71, 10.59], [3.18, 7.65, 10.72], [0.7, 8.15, 11.96], [4.97, 10.08, 12.13], [2.42, 8.26, 12.15], [2.87, 9.95, 12.34], [2.87, 7.32, 13.56], [2.42, 5.63, 13.76], [4.97, 7.45, 13.77], [0.69, 5.52, 13.95], [3.18, 10.26, 15.18], [2.48, 8.33, 15.36], [4.91, 10.15, 15.37], [0.38, 8.46, 15.57], [0.38, 5.83, 16.79], [4.91, 7.52, 16.98], [2.48, 5.7, 17.0], [3.18, 7.63, 17.17], [0.69, 8.15, 18.4], [4.97, 10.08, 18.58], [2.42, 8.26, 18.6], [2.87, 9.95, 18.79], [2.87, 7.32, 20.01], [2.42, 5.64, 20.21], [4.99, 7.48, 20.24], [0.69, 5.5, 20.42], [3.22, 10.25, 21.6], [2.47, 8.36, 21.79], [4.95, 10.15, 21.8], [0.34, 8.4, 22.07], [0.31, 5.76, 23.3], [4.95, 7.6, 23.48], [2.43, 5.9, 23.43], [3.24, 7.76, 23.59], [0.84, 8.03, 24.91], [5.04, 10.36, 25.01], [2.58, 8.41, 25.07], [2.94, 10.14, 25.21], [7.87, 2.1, 7.13], [7.32, 0.65, 7.63], [9.89, 2.17, 7.29], [5.7, 0.27, 7.53], [8.18, 4.99, 8.76], [7.45, 3.12, 8.87], [9.91, 4.89, 8.93], [5.35, 3.2, 9.11], [5.36, 0.57, 10.35], [9.88, 2.27, 10.53], [7.47, 0.45, 10.59], [8.15, 2.39, 10.72], [5.67, 2.89, 11.96], [9.95, 4.82, 12.13], [7.4, 3.0, 12.15], [7.84, 4.69, 12.34], [7.84, 2.06, 13.56], [7.4, 0.37, 13.76], [9.95, 2.19, 13.77], [5.67, 0.26, 13.95], [8.15, 5.0, 15.18], [7.46, 3.07, 15.36], [9.88, 4.89, 15.37], [5.36, 3.2, 15.57], [5.36, 0.57, 16.79], [9.88, 2.26, 16.98], [7.46, 0.44, 17.0], [8.15, 2.37, 17.17], [5.67, 2.89, 18.4], [9.95, 4.82, 18.58], [7.4, 3.0, 18.6], [7.84, 4.69, 18.79], [7.84, 2.06, 20.01], [7.4, 0.36, 20.2], [9.93, 2.16, 20.21], [5.68, 0.26, 20.37], [8.12, 5.03, 21.66], [7.45, 3.08, 21.82], [9.85, 4.87, 21.84], [5.36, 3.26, 21.98], [5.4, 0.62, 23.16], [9.86, 2.17, 23.39], [7.52, 0.43, 23.47], [8.15, 2.36, 23.62], [5.56, 2.83, 24.84], [9.64, 4.54, 25.04], [7.29, 2.88, 25.1], [7.6, 4.61, 25.33], [7.87, 7.36, 7.13], [7.32, 5.91, 7.63], [9.89, 7.43, 7.29], [5.7, 5.53, 7.53], [8.18, 10.25, 8.76], [7.45, 8.38, 8.87], [9.91, 10.15, 8.93], [5.35, 8.46, 9.11], [5.36, 5.84, 10.35], [9.88, 7.53, 10.53], [7.47, 5.71, 10.59], [8.15, 7.65, 10.72], [5.67, 8.15, 11.96], [9.95, 10.08, 12.13], [7.4, 8.26, 12.15], [7.84, 9.95, 12.34], [7.84, 7.32, 13.56], [7.4, 5.63, 13.76], [9.95, 7.45, 13.77], [5.67, 5.52, 13.95], [8.15, 10.26, 15.18], [7.46, 8.33, 15.36], [9.88, 10.15, 15.37], [5.36, 8.46, 15.57], [5.36, 5.83, 16.79], [9.88, 7.52, 16.98], [7.46, 5.7, 17.0], [8.15, 7.63, 17.17], [5.67, 8.15, 18.4], [9.95, 10.08, 18.58], [7.4, 8.26, 18.6], [7.84, 9.95, 18.79], [7.84, 7.32, 20.01], [7.39, 5.64, 20.21], [9.94, 7.43, 20.22], [5.66, 5.55, 20.4], [8.16, 10.24, 21.62], [7.52, 8.29, 21.85], [9.88, 10.1, 21.82], [5.44, 8.49, 22.04], [5.34, 5.89, 23.29], [9.9, 7.46, 23.54], [7.4, 5.68, 23.57], [8.17, 7.6, 23.79], [5.67, 8.32, 24.94], [0.17, 9.97, 25.0], [7.39, 8.45, 25.06], [8.0, 10.02, 25.29], [1.81, 9.53, 37.33], [2.8, 2.17, 37.74], [2.8, 2.17, 34.41], [1.8, 9.53, 34.25], [1.77, 9.57, 31.16], [2.8, 2.18, 31.06], [2.51, 1.44, 26.74], [1.38, 9.44, 28.07], [3.8, 5.33, 37.33], [4.79, 8.48, 37.74], [4.79, 8.48, 34.41], [3.79, 5.33, 34.25], [3.81, 5.33, 31.12], [4.77, 8.48, 30.97], [4.54, 8.34, 27.5], [4.15, 5.17, 27.95], [7.78, 7.43, 37.33], [8.77, 0.07, 37.74], [8.76, 0.06, 34.41], [7.77, 7.43, 34.25], [7.79, 7.47, 31.09], [8.73, 0.11, 30.99], [8.41, 0.46, 27.44], [7.87, 7.5, 27.62], [9.77, 3.22, 37.33], [0.81, 6.38, 37.74], [0.81, 6.38, 34.41], [9.76, 3.22, 34.25], [9.79, 3.26, 31.14], [0.82, 6.4, 30.98], [1.36, 6.49, 27.06], [0.21, 3.37, 28.01], [5.79, 1.12, 37.33], [6.78, 4.27, 37.74], [6.78, 4.27, 34.41], [5.78, 1.12, 34.25], [5.75, 1.12, 31.13], [6.8, 4.29, 31.06], [7.18, 4.28, 27.63], [5.38, 0.98, 27.92]], "largest_force_eV_per_A": 0.014}, "notes_on_the_results": {"warnings": ["The joined cell has rearranged, moving an atom of La in LaTe by 1.4 Å, and another search could end elsewhere."]}, "run_times": ["structure search with the learned potential PET-MAD and D3 (232 atoms): 603 s on 16 vCPUs (Intel Xeon).", "r²SCAN+rVV10 potentials and edges of a bulk crystal in our DFT code (16 atoms): 6 s on 16 vCPUs (AMD EPYC).", "HSE06 band edges of a bulk crystal in our DFT code (16 atoms): 16 s on 16 vCPUs (AMD EPYC).", "r²SCAN+rVV10 relaxation of a slab in our DFT code, 5 runs (40 to 232 atoms): 26 to 1,742 s each on 16 vCPUs (AMD EPYC, Intel Xeon).", "r²SCAN+rVV10 single point of a slab in our DFT code, 5 runs (40 to 232 atoms): 96 to 1,095 s each on 16 vCPUs (AMD EPYC, Intel Xeon)."]}